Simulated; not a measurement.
{"material": "amorphous Si₅₂La₄₈ oxynitride with 6% N", "family": "silicate, aluminate and oxynitride glasses", "design": {"Al": 0, "Mg": 0, "Sr": 0, "La": 48, "Y": 0, "Sc": 0, "Ta": 0, "Ti": 0, "nitrogen": 6}, "nominal_atomic_percent": {"Si": 19.2, "La": 17.72, "O": 59.3, "N": 3.79}, "method": "One small cell of this glass, which a learned potential quenched from the melt. r²SCAN in the DFT code relaxed the atoms without spin, in a cell whose volume the potential had set, and HSE06 was run on the result. A gap lies between a cell's highest filled and lowest empty levels at Γ, so tail and defect states count. The formation energy is from the elements' crystals and O₂ and N₂ molecules, with no correction. The quench is many orders of magnitude faster than any real melt's, and the glass has no hydrogen or pores, so a deposited film may be denser or lighter. This composition may crystallise, unmix or lose nitrogen when it is really melted.", "check_against_measurements": "None of these values has been checked against measurements.", "atoms_in_the_cell": {"La": 13, "N": 3, "O": 45, "Si": 15}, "shows_crystalline_order": false, "formation_energy_ev_per_atom": -3.174, "r2scan_gap_ev": 3.635, "hse06_gap_ev": 4.693, "relaxation": {"converged": true, "steps": 10, "energy_change_ev": -0.132, "largest_force_left_ev_per_angstrom": 0.068}, "structure_from_the_learned_potential": {"cubic_cell_side_angstrom": 10.367, "positions_angstrom": {"La": [[4.931, 1.854, 4.201], [0.837, 3.506, 4.147], [5.249, 1.292, 8.076], [7.399, 5.131, 2.179], [1.99, 9.667, 6.169], [1.204, 5.578, 7.731], [9.852, 7.715, 9.834], [10.077, 7.311, 4.006], [8.902, 1.25, 6.72], [3.29, 8.179, 9.114], [5.241, 5.512, 6.387], [4.203, 4.643, 10.023], [7.665, 0.613, 0.372]], "N": [[1.942, 1.066, 0.192], [9.002, 5.564, 8.174], [9.679, 1.615, 3.908]], "O": [[4.01, 6.121, 4.072], [4.687, 0.108, 5.926], [2.038, 7.901, 4.567], [5.468, 9.325, 8.757], [1.48, 5.814, 10.238], [9.53, 3.432, 6.498], [10.191, 9.573, 4.968], [6.286, 9.368, 4.243], [2.371, 2.682, 8.235], [4.604, 7.293, 0.466], [10.076, 5.774, 5.663], [8.049, 8.987, 9.175], [2.087, 6.479, 2.428], [9.775, 10.311, 0.374], [0.511, 0.779, 7.999], [8.691, 3.98, 3.646], [7.765, 6.128, 0.093], [3.005, 0.159, 8.251], [6.365, 8.995, 1.701], [5.654, 4.201, 4.129], [7.628, 7.22, 3.333], [4.409, 2.952, 6.56], [3.78, 1.232, 2.372], [2.213, 4.294, 6.107], [7.429, 5.203, 6.006], [6.262, 4.587, 8.838], [0.831, 10.136, 2.545], [1.465, 8.758, 0.327], [3.193, 3.627, 3.509], [0.75, 4.257, 1.982], [3.989, 8.403, 2.802], [2.202, 1.708, 5.637], [4.934, 4.932, 1.807], [1.281, 7.897, 7.796], [4.486, 2.067, 10.249], [8.61, 9.595, 2.897], [4.166, 9.86, 0.573], [7.003, 9.26, 6.711], [7.473, 1.374, 8.586], [4.798, 7.861, 6.062], [6.649, 6.989, 8.159], [7.269, 1.9, 4.961], [3.569, 5.882, 8.239], [10.02, 6.643, 1.692], [7.351, 2.161, 2.293]], "Si": [[2.777, 2.871, 6.602], [4.774, 8.582, 1.388], [5.64, 9.169, 5.738], [8.189, 2.411, 3.696], [3.594, 1.048, 0.81], [7.214, 8.744, 3.099], [1.841, 1.177, 8.821], [3.033, 7.283, 3.481], [7.466, 5.704, 8.916], [9.935, 0.036, 3.571], [6.802, 8.611, 8.246], [1.001, 5.722, 1.425], [0.933, 10.19, 0.884], [4.353, 4.693, 3.304], [8.899, 4.954, 6.554]]}}, "structure_relaxed_by_dft": {"cubic_cell_side_angstrom": 10.367, "positions_angstrom": {"La": [[4.98, 1.862, 4.172], [0.829, 3.464, 4.119], [5.249, 1.366, 8.074], [7.37, 5.165, 2.214], [2.019, 9.668, 6.157], [1.206, 5.598, 7.723], [9.859, 7.696, 9.818], [10.135, 7.3, 3.963], [8.905, 1.287, 6.782], [3.37, 8.195, 9.059], [5.246, 5.531, 6.379], [4.155, 4.651, 10.019], [7.631, 0.568, 0.361]], "N": [[1.943, 1.051, 0.197], [8.985, 5.633, 8.158], [9.664, 1.579, 3.892]], "O": [[4.042, 6.122, 4.061], [4.723, 0.17, 5.936], [2.064, 7.844, 4.622], [5.561, 9.429, 8.816], [1.548, 5.813, 10.24], [9.503, 3.464, 6.522], [10.231, 9.534, 4.942], [6.262, 9.379, 4.252], [2.365, 2.685, 8.235], [4.574, 7.284, 0.481], [10.056, 5.772, 5.612], [8.131, 9.012, 9.09], [2.042, 6.5, 2.461], [9.764, 10.294, 0.39], [0.526, 0.75, 8.018], [8.679, 3.931, 3.576], [7.721, 6.123, 0.083], [3.028, 0.166, 8.232], [6.349, 8.936, 1.728], [5.708, 4.211, 4.092], [7.639, 7.217, 3.411], [4.38, 3.004, 6.54], [3.754, 1.213, 2.391], [2.138, 4.285, 6.096], [7.409, 5.241, 5.993], [6.23, 4.607, 8.785], [0.822, 10.06, 2.532], [1.474, 8.748, 0.285], [3.226, 3.624, 3.556], [0.84, 4.226, 1.961], [3.957, 8.411, 2.82], [2.18, 1.7, 5.658], [4.916, 4.908, 1.796], [1.337, 7.911, 7.776], [4.482, 2.04, 10.258], [8.604, 9.56, 2.897], [4.157, 9.845, 0.594], [7.007, 9.272, 6.696], [7.47, 1.451, 8.634], [4.731, 7.947, 6.138], [6.598, 7.033, 8.169], [7.282, 1.932, 5.02], [3.573, 5.888, 8.213], [10.011, 6.574, 1.645], [7.272, 2.039, 2.355]], "Si": [[2.756, 2.89, 6.591], [4.748, 8.564, 1.41], [5.63, 9.205, 5.755], [8.169, 2.373, 3.702], [3.589, 1.04, 0.833], [7.207, 8.727, 3.125], [1.858, 1.168, 8.817], [3.034, 7.264, 3.493], [7.433, 5.729, 8.904], [9.936, 0.006, 3.56], [6.833, 8.643, 8.232], [1.023, 5.694, 1.407], [0.931, 10.159, 0.867], [4.376, 4.684, 3.307], [8.878, 4.988, 6.542]]}}, "run_times": ["a learned potential's quench at 7 K/ps in LAMMPS, 4 melts to a run, 4 runs (401 atoms): 2,391 to 4,129 s each on 4 vCPUs (AMD EPYC, Intel Xeon).", "a learned potential's quench of 6 small cells in LAMMPS (81 atoms): 235 s on 4 vCPUs (AMD EPYC).", "r²SCAN relaxation, 6 runs (76 to 81 atoms): 47 to 122 s each on 16 vCPUs (AMD EPYC, Intel Xeon).", "r²SCAN single point, 6 runs (76 to 81 atoms): 9 to 21 s each on 16 vCPUs (AMD EPYC, Intel Xeon).", "HSE06 single point, 6 runs (76 to 81 atoms): 23 to 39 s each on 16 vCPUs (Intel Xeon)."]}